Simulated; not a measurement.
{"title": "Ordered monolayers of R–SH (R = dodecyl) on bare RuAl(110)", "method": "Plane-wave PAW DFT in VASP 6.6.1, at 0 K with no vibrations. rev-vdW-DF2 relaxed the structures, and r²SCAN+rVV10, optB88-vdW and BEEF-vdW are single points on those. The three vdW-DFs use VASP's recommended PAW datasets at 500 eV, and r²SCAN+rVV10 harder ones at 600 eV. The single points have real-space projectors, a dipole correction and on a metal a finer mesh of k-points than the relaxations. Smearing is Gaussian, of 0.15 eV on a metal and otherwise 0.03, and energies are extrapolated to none. At each density, rigid molecules with extended chains were packed from random starts, the learned potential PET-MAD-S with D3 relaxed and varied the best of those, and DFT relaxed the lowest few. The free molecule is the lowest of up to four conformers, with its chain extended. Where a layer seemed to lie too high it had a further start, which was built from a like layer with another tail or on a like face, or came from a longer search on the potential.", "known_errors": "This kind of calculation missed our marks against measured monolayers, each of which was compared at its measured density, or else at the one with the lowest energy per molecule. For 33 layers the change of work function was off by 0.5 to 0.6 eV (69 to 87%, by the functional), mostly too negative, which is about as poor as guessing one value. Only 8 of those were measured from a clean face, and there rev-vdW-DF2 was off by 0.4 eV (56%). The tilts of 22 were off by 23° (109%), mostly too large. The thicknesses of 13 were off by 18%, and the densities of 18 by 19%, both mostly too small. The energies are unchecked. A second, harder search of 55 random layers found a packing over 0.1 eV lower for 3 of them, by up to 0.3 eV (16%). It moved their changes of work function, which depend strongly on the packing, by about 0.14 eV (12%) on average, and by up to 1.6 eV. Finer k-points moved 16 layers' energies by at most 0.02 eV (0.3% on average). The layer is a perfect crystal with at most three molecules in its cell, on a flat face. So small a cell can space the heads unevenly, which overstates a layer's crowding. A real layer has disordered chains, domains and pinholes, and may rebuild the face, as thiolates do on Cu, Ag and Au by binding adatoms. The search started from the stated form of the head, with acidic protons free to move, so another form may be lower. No barrier to forming the layer, or to its falling apart, was calculated. The energies leave out the entropy that a gas loses on binding, and any solvent, so they don't by themselves say which density forms. ", "face": {"name": "bare RuAl(110)", "made": "The slab was cut from the bulk crystal, with 4 atomic layers. The lowest 2 are held at the bulk's places. It keeps the lattice constants of r²SCAN+rVV10, and was relaxed again in each layer's own cell.", "caveat": "In r²SCAN+rVV10 this slab is slightly lower with weak magnetic moments, which may be an artefact of the functional."}, "molecule": {"formula": "C₁₂H₂₆S", "smiles": "SCCCCCCCCCCCC", "R": "dodecyl"}, "equation": "R–SH → RS* + ½ H₂", "notation": "* marks what is on the face, and a negative energy is downhill from the clean face and the gas. A tilt is from the face's normal, and the thickness runs from the clean face's highest atom to each molecule's highest, both other than H, and is averaged over the cell's molecules. The change of work function is that of the vacuum level over the face, against that under the slab.", "layers": [{"molecules_per_nm²": 5.32, "area_per_molecule_Å²": 18.8, "molecules_in_the_cell": 2, "k_points": "6×8", "energy_of_the_equation_per_molecule_eV": {"rev-vdW-DF2": -2.93, "r²SCAN+rVV10": -3.05, "optB88-vdW": -3.28, "BEEF-vdW": -2.26}, "energy_per_area_in_rev-vdW-DF2_eV_per_nm²": -15.6, "change_of_work_function_eV": {"rev-vdW-DF2": -1.44, "r²SCAN+rVV10": -1.45, "optB88-vdW": -1.39, "BEEF-vdW": -1.31}, "work_function_of_the_clean_slab_eV": {"rev-vdW-DF2": 4.94, "r²SCAN+rVV10": 4.81, "optB88-vdW": 4.91, "BEEF-vdW": 4.91}, "tilt_of_each_tail_degrees": [28, 26], "thickness_Å": 15.8, "gauche_bonds_within_the_cell's_tails": 0, "each_molecule's_bonds_to_the_face_Å": ["S–Ru 2.32, S–Ru 2.41", "S–Ru 2.28, S–Ru 2.38"], "packings_relaxed_with_the_potential": 80, "DFT's_other_packings_above_it_eV_per_molecule": [0.03, 0.11]}, {"molecules_per_nm²": 3.99, "area_per_molecule_Å²": 25.1, "molecules_in_the_cell": 1, "k_points": "9×9", "energy_of_the_equation_per_molecule_eV": {"rev-vdW-DF2": -3.14, "r²SCAN+rVV10": -3.27, "optB88-vdW": -3.45, "BEEF-vdW": -2.59}, "energy_per_area_in_rev-vdW-DF2_eV_per_nm²": -12.5, "change_of_work_function_eV": {"rev-vdW-DF2": -1.25, "r²SCAN+rVV10": -1.26, "optB88-vdW": -1.21, "BEEF-vdW": -1.12}, "work_function_of_the_clean_slab_eV": {"rev-vdW-DF2": 4.97, "r²SCAN+rVV10": 4.81, "optB88-vdW": 4.92, "BEEF-vdW": 4.91}, "tilt_of_each_tail_degrees": [44], "thickness_Å": 12.9, "gauche_bonds_within_the_cell's_tails": 0, "each_molecule's_bonds_to_the_face_Å": ["S–Ru 2.33, S–Ru 2.34"], "packings_relaxed_with_the_potential": 61, "DFT's_other_packings_above_it_eV_per_molecule": [0.02, 0.35]}, {"molecules_per_nm²": 3.19, "area_per_molecule_Å²": 31.3, "molecules_in_the_cell": 2, "k_points": "4×8", "energy_of_the_equation_per_molecule_eV": {"rev-vdW-DF2": -3.06, "r²SCAN+rVV10": -3.17, "optB88-vdW": -3.34, "BEEF-vdW": -2.5}, "energy_per_area_in_rev-vdW-DF2_eV_per_nm²": -9.8, "change_of_work_function_eV": {"rev-vdW-DF2": -1.04, "r²SCAN+rVV10": -1.06, "optB88-vdW": -1.01, "BEEF-vdW": -0.95}, "work_function_of_the_clean_slab_eV": {"rev-vdW-DF2": 4.97, "r²SCAN+rVV10": 4.82, "optB88-vdW": 4.92, "BEEF-vdW": 4.91}, "tilt_of_each_tail_degrees": [55, 56], "thickness_Å": 11.0, "gauche_bonds_within_the_cell's_tails": 0, "each_molecule's_bonds_to_the_face_Å": ["S–Ru 2.33, S–Ru 2.34", "S–Ru 2.34, S–Ru 2.35"], "packings_relaxed_with_the_potential": 80, "DFT's_other_packings_above_it_eV_per_molecule": [0.07, 0.08, 0.13]}], "between_the_densities": {"molecules_per_nm²_with_the_lowest_energy_per_molecule": {"rev-vdW-DF2": 3.99, "r²SCAN+rVV10": 3.99, "optB88-vdW": 3.99, "BEEF-vdW": 3.99}, "one_density_is_within_0.05_eV_of_the_lowest_in_every_method": true, "energy_of_each_added_molecule_eV": {"from 3.19 to 3.99 per nm²": {"rev-vdW-DF2": -3.5, "r²SCAN+rVV10": -3.6, "optB88-vdW": -3.9, "BEEF-vdW": -3.0}, "from 3.99 to 5.32 per nm²": {"rev-vdW-DF2": -2.3, "r²SCAN+rVV10": -2.4, "optB88-vdW": -2.8, "BEEF-vdW": -1.2}}, "note": "An added molecule's energy is a small difference between two layers, which magnifies their errors several times."}, "structure_of_one_layer": {"molecules_per_nm²": 5.32, "cell_Å": [[-5.954, 4.21, 0.0], [-2.977, -4.21, 0.0], [0.0, 0.0, 42.0]], "atoms_Å": ["Ru -2.98 2.10 1.00 held", "Al -1.49 0.00 1.00 held", "Ru -2.98 0.00 3.10 held", "Al -4.47 -2.10 3.10 held", "Ru -2.98 2.11 5.22", "Al -4.48 -0.01 5.24", "Ru -5.97 -0.05 7.70", "Al -4.48 2.08 7.24", "Ru -2.98 -2.10 1.00 held", "Al -7.44 0.00 1.00 held", "Ru 0.00 0.00 3.10 held", "Al -1.49 -2.10 3.10 held", "Ru -2.98 -2.10 5.21", "Al -1.48 0.00 5.18", "Ru -3.01 -0.04 7.38", "Al -4.48 -2.18 7.29", "Ru -5.95 2.10 1.00 held", "Al -4.47 0.00 1.00 held", "Ru -5.95 0.00 3.10 held", "Al -4.47 2.10 3.10 held", "Ru -5.95 2.10 5.21", "Al -7.44 0.01 5.25", "Ru -2.94 -4.20 7.39", "Al -1.46 -2.05 7.29", "S -7.70 0.20 9.37", "C -8.08 -1.19 10.56", "C -8.98 -0.67 11.68", "C -9.29 -1.76 12.72", "C -10.10 -1.23 13.91", "C -10.38 -2.28 14.99", "C -11.16 -1.72 16.18", "C -11.47 -2.75 17.27", "C -12.25 -2.16 18.45", "C -12.56 -3.18 19.55", "C -13.32 -2.59 20.74", "C -13.63 -3.61 21.83", "C -14.36 -3.02 23.03", "H -7.13 -1.57 10.95", "H -8.58 -1.99 10.00", "H -9.92 -0.29 11.24", "H -8.49 0.19 12.18", "H -9.84 -2.58 12.23", "H -8.34 -2.20 13.09", "H -9.55 -0.39 14.38", "H -11.05 -0.81 13.55", "H -10.95 -3.13 14.54", "H -9.43 -2.72 15.35", "H -12.11 -1.28 15.82", "H -10.59 -0.88 16.62", "H -10.52 -3.19 17.64", "H -12.04 -3.59 16.84", "H -11.67 -1.32 18.89", "H -13.19 -1.72 18.09", "H -11.61 -3.63 19.91", "H -13.14 -4.02 19.12", "H -14.27 -2.14 20.38", "H -12.74 -1.76 21.17", "H -12.69 -4.08 22.17", "H -14.23 -4.43 21.39", "H -15.32 -2.56 22.73", "H -13.76 -2.24 23.52", "H -14.59 -3.79 23.79", "S -4.22 -0.04 9.31", "C -4.22 -1.44 10.52", "C -4.70 -0.86 11.85", "C -4.96 -1.91 12.93", "C -5.67 -1.32 14.14", "C -5.99 -2.34 15.23", "C -6.77 -1.76 16.40", "C -7.09 -2.78 17.48", "C -7.87 -2.19 18.65", "C -8.20 -3.21 19.74", "C -8.95 -2.60 20.93", "C -9.28 -3.61 22.03", "C -9.99 -2.99 23.23", "H -3.20 -1.83 10.57", "H -4.89 -2.24 10.15", "H -5.63 -0.29 11.68", "H -3.96 -0.12 12.22", "H -5.58 -2.72 12.50", "H -4.01 -2.39 13.24", "H -5.05 -0.51 14.57", "H -6.61 -0.84 13.81", "H -6.57 -3.17 14.78", "H -5.05 -2.80 15.59", "H -7.70 -1.30 16.02", "H -6.19 -0.92 16.84", "H -6.16 -3.23 17.85", "H -7.67 -3.61 17.03", "H -7.29 -1.36 19.10", "H -8.81 -1.73 18.28", "H -7.26 -3.68 20.10", "H -8.80 -4.03 19.31", "H -9.88 -2.13 20.57", "H -8.35 -1.78 21.36", "H -8.35 -4.11 22.36", "H -9.92 -4.41 21.60", "H -10.92 -2.48 22.93", "H -9.34 -2.23 23.71", "H -10.24 -3.74 23.99"]}, "run_times": ["rev-vdW-DF2 relaxation of a molecule in VASP, with the learned potential PET-MAD-S choosing the steps, 2 runs (39 atoms): 254 to 431 s each on 32 vCPUs (AMD EPYC).", "single points of a molecule in VASP, in rev-vdW-DF2, optB88-vdW, BEEF-vdW (39 atoms): 370 s on 32 vCPUs (AMD EPYC).", "single points of a molecule in VASP, in r²SCAN+rVV10 (39 atoms): 375 s on 32 vCPUs (AMD EPYC).", "rev-vdW-DF2 relaxation of a molecule in VASP, with the learned potential PET-MAD-S choosing the steps (2 atoms): 160 s on 8 vCPUs (AMD EPYC).", "single points of a molecule in VASP, in rev-vdW-DF2, optB88-vdW, BEEF-vdW (2 atoms): 206 s on 8 vCPUs (AMD EPYC).", "single points of a molecule in VASP, in r²SCAN+rVV10 (2 atoms): 183 s on 8 vCPUs (AMD EPYC).", "search over packings with the learned potential PET-MAD-S and D3, 2 runs (100 to 116 atoms): 412 to 622 s each on 32 vCPUs (AMD EPYC).", "rev-vdW-DF2 relaxation in VASP, with the learned potential PET-MAD-S choosing the steps, 10 runs (54 to 116 atoms): 1,170 to 5,069 s each on 32 vCPUs (AMD EPYC, Intel Xeon).", "rev-vdW-DF2 relaxation in VASP, with the learned potential PET-MAD-S choosing the steps, 7 runs (16 to 40 atoms): 654 to 2,518 s each on 16 vCPUs (AMD EPYC, Intel Xeon).", "single points in VASP, in rev-vdW-DF2, optB88-vdW, BEEF-vdW, 4 runs (54 to 116 atoms): 1,785 to 5,351 s each on 32 vCPUs (AMD EPYC, Intel Xeon).", "single points in VASP, in r²SCAN+rVV10, 6 runs (16 to 116 atoms): 2,075 to 8,463 s each on 32 vCPUs (AMD EPYC).", "single points in VASP, in rev-vdW-DF2, with spin, 3 runs (54 to 116 atoms): 647 to 2,022 s each on 32 vCPUs (AMD EPYC, Intel Xeon).", "single points in VASP, in rev-vdW-DF2, optB88-vdW, BEEF-vdW, 4 runs (16 to 40 atoms): 1,197 to 2,850 s each on 16 vCPUs (AMD EPYC, Intel Xeon).", "search over packings with the learned potential PET-MAD-S and D3 (54 atoms): 301 s on 16 vCPUs (AMD EPYC)."]}